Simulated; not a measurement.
{"title": "Ordered monolayers of R–PO(OH)₂ (R = octadecyl) on bare Mo(110)", "method": "Plane-wave PAW DFT in VASP 6.6.1, at 0 K with no vibrations. rev-vdW-DF2 relaxed the structures, and r²SCAN+rVV10, optB88-vdW and BEEF-vdW are single points on those. The three vdW-DFs use VASP's recommended PAW datasets at 500 eV, and r²SCAN+rVV10 harder ones at 600 eV. The single points have real-space projectors, a dipole correction and on a metal a finer mesh of k-points than the relaxations. Smearing is Gaussian, of 0.15 eV on a metal and otherwise 0.03, and energies are extrapolated to none. At each density, rigid molecules with extended chains were packed from random starts, the learned potential PET-MAD-S with D3 relaxed and varied the best of those, and DFT relaxed the lowest few. The free molecule is the lowest of up to four conformers, with its chain extended. A second search on the potential began from the lowest arrangements of the heads and their protons that it had found with ethyl tails.", "known_errors": "This kind of calculation missed our marks against measured monolayers, each of which was compared at its measured density, or else at the one with the lowest energy per molecule. For 33 layers the change of work function was off by 0.5 to 0.6 eV (69 to 87%, by the functional), mostly too negative, which is about as poor as guessing one value. Only 8 of those were measured from a clean face, and there rev-vdW-DF2 was off by 0.4 eV (56%). The tilts of 22 were off by 23° (109%), mostly too large. The thicknesses of 13 were off by 18%, and the densities of 18 by 19%, both mostly too small. The energies are unchecked. A second, harder search of 55 random layers found a packing over 0.1 eV lower for 3 of them, by up to 0.3 eV (16%). It moved their changes of work function, which depend strongly on the packing, by about 0.14 eV (12%) on average, and by up to 1.6 eV. Finer k-points moved 16 layers' energies by at most 0.02 eV (0.3% on average). The layer is a perfect crystal with at most three molecules in its cell, on a flat face. So small a cell can space the heads unevenly, which overstates a layer's crowding. A real layer has disordered chains, domains and pinholes, and may rebuild the face, as thiolates do on Cu, Ag and Au by binding adatoms. The search started from the stated form of the head, with acidic protons free to move, so another form may be lower. No barrier to forming the layer, or to its falling apart, was calculated. The energies leave out the entropy that a gas loses on binding, and any solvent, so they don't by themselves say which density forms. ", "face": {"name": "bare Mo(110)", "made": "The slab was cut from the bulk crystal, with 4 atomic layers. The lowest 2 are held at the bulk's places. It keeps the lattice constants of r²SCAN+rVV10, and was relaxed again in each layer's own cell."}, "molecule": {"formula": "C₁₈H₃₉O₃P", "smiles": "OP(=O)(O)CCCCCCCCCCCCCCCCCC", "R": "octadecyl"}, "equation": "R–PO(OH)₂ → RPO₃H* + ½ H₂", "notation": "* marks what is on the face, and a negative energy is downhill from the clean face and the gas. A tilt is from the face's normal, and the thickness runs from the clean face's highest atom to each molecule's highest, both other than H, and is averaged over the cell's molecules. The change of work function is that of the vacuum level over the face, against that under the slab.", "layers": [{"molecules_per_nm²": 4.77, "area_per_molecule_Å²": 21.0, "molecules_in_the_cell": 1, "k_points": "9×10", "energy_of_the_equation_per_molecule_eV": {"rev-vdW-DF2": -4.34, "r²SCAN+rVV10": -4.58, "optB88-vdW": -5.06, "BEEF-vdW": -3.53}, "energy_per_area_in_rev-vdW-DF2_eV_per_nm²": -20.7, "change_of_work_function_eV": {"rev-vdW-DF2": -2.75, "r²SCAN+rVV10": -2.81, "optB88-vdW": -2.71, "BEEF-vdW": -2.57}, "work_function_of_the_clean_slab_eV": {"rev-vdW-DF2": 4.82, "r²SCAN+rVV10": 4.76, "optB88-vdW": 4.85, "BEEF-vdW": 4.79}, "tilt_of_each_tail_degrees": [33], "thickness_Å": 22.4, "gauche_bonds_within_the_cell's_tails": 0, "each_molecule's_bonds_to_the_face_Å": ["O–Mo 2.20, O–Mo 2.21, O–Mo 2.40"], "packings_relaxed_with_the_potential": 239, "DFT's_other_packings_above_it_eV_per_molecule": [0.04, 0.2]}, {"molecules_per_nm²": 4.09, "area_per_molecule_Å²": 24.5, "molecules_in_the_cell": 2, "k_points": "4×9", "energy_of_the_equation_per_molecule_eV": {"rev-vdW-DF2": -4.18, "r²SCAN+rVV10": -4.44, "optB88-vdW": -4.93, "BEEF-vdW": -3.27}, "energy_per_area_in_rev-vdW-DF2_eV_per_nm²": -17.1, "change_of_work_function_eV": {"rev-vdW-DF2": -1.99, "r²SCAN+rVV10": -2.09, "optB88-vdW": -1.97, "BEEF-vdW": -1.87}, "work_function_of_the_clean_slab_eV": {"rev-vdW-DF2": 4.83, "r²SCAN+rVV10": 4.77, "optB88-vdW": 4.85, "BEEF-vdW": 4.8}, "tilt_of_each_tail_degrees": [47, 46], "thickness_Å": 19.1, "gauche_bonds_within_the_cell's_tails": 0, "each_molecule's_bonds_to_the_face_Å": ["O–Mo 2.21, O–Mo 2.24, O–Mo 2.48", "O–Mo 2.26, O–Mo 2.33, O–Mo 2.37, O–Mo 2.40"], "packings_relaxed_with_the_potential": 238, "DFT's_other_packings_above_it_eV_per_molecule": [0.0, 0.03, 0.07, 0.09]}, {"molecules_per_nm²": 3.58, "area_per_molecule_Å²": 28.0, "molecules_in_the_cell": 1, "k_points": "8×8", "energy_of_the_equation_per_molecule_eV": {"rev-vdW-DF2": -4.13, "r²SCAN+rVV10": -4.39, "optB88-vdW": -4.87, "BEEF-vdW": -3.23}, "energy_per_area_in_rev-vdW-DF2_eV_per_nm²": -14.8, "change_of_work_function_eV": {"rev-vdW-DF2": -1.71, "r²SCAN+rVV10": -1.79, "optB88-vdW": -1.69, "BEEF-vdW": -1.59}, "work_function_of_the_clean_slab_eV": {"rev-vdW-DF2": 4.82, "r²SCAN+rVV10": 4.76, "optB88-vdW": 4.85, "BEEF-vdW": 4.79}, "tilt_of_each_tail_degrees": [53], "thickness_Å": 16.8, "gauche_bonds_within_the_cell's_tails": 0, "each_molecule's_bonds_to_the_face_Å": ["O–Mo 2.15, O–Mo 2.26, O–Mo 2.28"], "packings_relaxed_with_the_potential": 237, "DFT's_other_packings_above_it_eV_per_molecule": [0.02, 0.08, 0.08, 0.1]}], "between_the_densities": {"molecules_per_nm²_with_the_lowest_energy_per_molecule": {"rev-vdW-DF2": 4.77, "r²SCAN+rVV10": 4.77, "optB88-vdW": 4.77, "BEEF-vdW": 4.77}, "one_density_is_within_0.05_eV_of_the_lowest_in_every_method": true, "energy_of_each_added_molecule_eV": {"from 3.58 to 4.09 per nm²": {"rev-vdW-DF2": -4.5, "r²SCAN+rVV10": -4.8, "optB88-vdW": -5.3, "BEEF-vdW": -3.5}, "from 4.09 to 4.77 per nm²": {"rev-vdW-DF2": -5.3, "r²SCAN+rVV10": -5.4, "optB88-vdW": -5.9, "BEEF-vdW": -5.1}}, "note": "An added molecule's energy is a small difference between two layers, which magnifies their errors several times."}, "structure_of_one_layer": {"molecules_per_nm²": 4.77, "cell_Å": [[0.908, 5.134, 0.0], [-3.63, 2.567, 0.0], [0.0, 0.0, 54.0]], "atoms_Å": ["Mo -2.72 3.85 1.00 held", "Mo -1.82 5.13 3.22 held", "Mo -1.81 1.29 5.44", "Mo -0.90 2.57 7.65", "Mo 0.00 3.85 1.00 held", "Mo 0.00 0.00 3.22 held", "Mo -2.73 3.85 5.45", "Mo -1.82 5.14 7.60", "Mo -1.82 1.28 1.00 held", "Mo -0.91 2.57 3.22 held", "Mo -0.00 3.85 5.46", "Mo -0.00 0.00 7.60", "O -0.87 2.74 9.84", "P -0.67 4.17 10.34", "O -1.68 5.18 9.81", "O 0.78 4.80 9.97", "C -0.73 4.21 12.14", "C -2.02 3.64 12.73", "C -2.15 3.98 14.22", "C -3.41 3.43 14.88", "C -3.53 3.84 16.35", "C -4.79 3.31 17.04", "C -4.91 3.75 18.50", "C -6.17 3.23 19.19", "C -6.29 3.69 20.65", "C -7.54 3.17 21.35", "C -7.66 3.64 22.80", "C -8.91 3.12 23.51", "C -9.02 3.59 24.96", "C -10.27 3.08 25.67", "C -10.38 3.55 27.12", "C -11.61 3.03 27.85", "C -11.71 3.52 29.30", "C -12.94 2.98 30.03", "H 1.49 4.06 10.04", "H 0.16 3.69 12.54", "H -0.62 5.28 12.41", "H -2.89 4.03 12.17", "H -2.04 2.54 12.58", "H -1.26 3.60 14.76", "H -2.12 5.08 14.34", "H -4.30 3.80 14.33", "H -3.44 2.33 14.80", "H -2.64 3.48 16.90", "H -3.51 4.94 16.43", "H -5.68 3.66 16.48", "H -4.81 2.21 16.98", "H -4.90 4.86 18.55", "H -4.02 3.42 19.06", "H -6.18 2.13 19.15", "H -7.06 3.56 18.63", "H -6.28 4.80 20.69", "H -5.39 3.36 21.21", "H -8.44 3.50 20.79", "H -7.55 2.07 21.32", "H -6.76 3.32 23.36", "H -7.65 4.75 22.83", "H -8.92 2.02 23.48", "H -9.81 3.44 22.95", "H -9.02 4.70 24.98", "H -8.12 3.28 25.52", "H -11.18 3.39 25.12", "H -10.27 1.97 25.65", "H -9.47 3.25 27.68", "H -10.38 4.66 27.14", "H -11.61 1.92 27.84", "H -12.52 3.33 27.30", "H -10.80 3.23 29.85", "H -11.73 4.63 29.31", "H -13.87 3.26 29.51", "H -12.92 1.87 30.08", "H -13.00 3.35 31.06"]}, "run_times": ["rev-vdW-DF2 relaxation of a molecule in VASP, with the learned potential PET-MAD-S choosing the steps, 3 runs (61 atoms): 573 to 789 s each on 32 vCPUs (AMD EPYC).", "single points of a molecule in VASP, in rev-vdW-DF2, optB88-vdW, BEEF-vdW (61 atoms): 480 s on 32 vCPUs (AMD EPYC).", "single points of a molecule in VASP, in r²SCAN+rVV10 (61 atoms): 666 s on 32 vCPUs (Intel Xeon).", "rev-vdW-DF2 relaxation of a molecule in VASP, with the learned potential PET-MAD-S choosing the steps (2 atoms): 160 s on 8 vCPUs (AMD EPYC).", "single points of a molecule in VASP, in rev-vdW-DF2, optB88-vdW, BEEF-vdW (2 atoms): 206 s on 8 vCPUs (AMD EPYC).", "single points of a molecule in VASP, in r²SCAN+rVV10 (2 atoms): 183 s on 8 vCPUs (AMD EPYC).", "search over packings with the learned potential PET-MAD-S and D3, 12 runs (24 to 76 atoms): 127 to 1,625 s each on 16 vCPUs (AMD EPYC, Intel Xeon).", "rev-vdW-DF2 relaxation in VASP, with the learned potential PET-MAD-S choosing the steps, 15 runs (72 to 148 atoms): 2,330 to 34,198 s each on 32 vCPUs (AMD EPYC, Intel Xeon).", "rev-vdW-DF2 relaxation in VASP, with the learned potential PET-MAD-S choosing the steps, 8 runs (12 to 28 atoms): 935 to 4,206 s each on 16 vCPUs (AMD EPYC, Intel Xeon).", "single points in VASP, in rev-vdW-DF2, optB88-vdW, BEEF-vdW, 5 runs (72 to 148 atoms): 2,536 to 9,491 s each on 32 vCPUs (AMD EPYC).", "single points in VASP, in r²SCAN+rVV10, 6 runs (12 to 148 atoms): 2,412 to 10,714 s each on 32 vCPUs (AMD EPYC, Intel Xeon).", "single points in VASP, in rev-vdW-DF2, with spin, 3 runs (72 to 148 atoms): 859 to 4,235 s each on 32 vCPUs (AMD EPYC, Intel Xeon).", "single points in VASP, in rev-vdW-DF2, optB88-vdW, BEEF-vdW, 5 runs (12 to 28 atoms): 2,062 to 8,421 s each on 16 vCPUs (AMD EPYC).", "search over packings with the learned potential PET-MAD-S and D3, 6 runs (52 to 148 atoms): 404 to 1,411 s each on 32 vCPUs (AMD EPYC)."]}